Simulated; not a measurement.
{"property": "how strain changes a point defect's energies", "host": "rhombohedral LaAlO3", "formula": "LaAlO3", "defect": "Hf on a site of Al paired with an interstitial H", "symbol": "Hf_Al–H_i", "method": "Plane-wave PAW DFT, in a supercell of 160 sites with one k-point away from Γ, Gaussian smearing of 0.01 eV and no symmetry, at 0 K and without vibrations, dispersion or spin–orbit coupling. Each charge starts from its own lowest site, structure and spin, which a search of many sites, rebonded shapes and random moves had found in r²SCAN and HSE06, without strain and with an older build. HSE06 relaxed the atoms to 0.005 eV/Å without strain, and to 0.01 at each strain of the series. DD-r²SCAN and r²SCAN each moved the atoms again, without strain. Each method has its own lattice and elastic constants, and its cutoff's middle is 510 eV in HSE06, 570 eV in DD-r²SCAN and 570 eV in r²SCAN. DD-r²SCAN is a dielectric-dependent global hybrid on r²SCAN, whose 22.6% of exact exchange is the inverse of r²SCAN's optical permittivity. Each relaxed cell was searched for lower electronic states, with an open shell's net spin held. A strained one starts from the unstrained structure and magnetic order, so another form may come lower under strain. Dipoles come from the stress less the perfect supercell's, averaged over the defect's own symmetry. Charged formation energies have Kumagai and Oba's correction, with r²SCAN's static permittivity and its slope in the strain. Their dipoles take the band edge's own slope, in place of the program's estimated offset.", "known_error": "Against measurements, and as a share of their mean size, HSE06 missed the volumes of 12 dopants in Si, Ge, GaAs and diamond by 20% on average, the pressure shifts of 16 levels in Si, Ge, GaAs and InP by 19%, and the traceless dipoles of 6 defects in Si and diamond by 26%, with every clear sign right. Most of those levels' shifts are largely the band's own. No other host was checked, and so no oxide or nitride.", "definitions": "Strain and stress are positive in tension. The conventional cell's a lies along x and its b in the plane of x and y, and tensors are listed as xx, yy, zz, yz, xz and xy. The elastic dipole is minus the formation energy's slope in the strain, with the atoms' chemical potentials fixed. The relaxation volume is that energy's slope in the pressure, where 1 Å³ is 6.24 meV/GPa. It's the crystal's change of volume at a fixed number of sites. An atom's listed neighbours are only its nearest, and may leave out bonds that are over about a tenth longer. A charged defect's values depend on where its electrons go, and have the Fermi level tied to the valence band's top unless they name the conduction band. Where a strain splits either edge, dipoles and slopes take its mean, while the series takes the highest valence state and the lowest conduction one. Under biaxial strain the crystal is a film on the named plane with a free face, and under uniaxial stress a bar along the named direction with free sides, both by linear elasticity. Slopes are for the printed orientation under each equivalent plane or direction. The series takes at each sign the one that lowers the energy most, as if the defect could turn. Each charge is oriented and turned by itself, so the difference of two charges' printed slopes needn't be a level's. The values hold only for the printed form and its copies under the host's symmetry. Any form on an unlike site or along an unlike bond wasn't strained, though it can lie close in energy and have slopes of the other sign.", "notes": ["This host's stress is far from linear in a strain of 1%, so its elastic constants, and the volumes and slopes that rest on them, are rough.", "All the methods share a supercell and k-point that needn't have the host's symmetry. Where an unpaired electron has nearly equal orbitals to choose from, that can pick one or turn the dipole.", "At a biaxial strain of -2% in HSE06, the charge +1 may have changed its form, as an atom moved 0.30 Å and its energy is 228 meV higher than the stresses account for.", "At a uniaxial strain of +1% in HSE06, the charge +1 may have changed its form, as its energy is 16 meV higher than the stresses account for.", "The series has no value for the charge +1 at a biaxial strain of -1%, since the whole supercell distorted, so the strained host may not be stable around it.", "At a biaxial strain of -2% in HSE06, the charge 0 may have changed its form, as an atom moved 0.30 Å and its energy is 180 meV higher than the stresses account for.", "At a uniaxial strain of +1% in HSE06, the charge 0 may have changed its form, as its energy is 18 meV higher than the stresses account for."], "host_crystal": {"space_group": "R-3c", "a_b_c_Å": {"HSE06": [5.359, 5.359, 13.07], "DD-r²SCAN": [5.341, 5.341, 13.046], "r²SCAN": [5.369, 5.369, 13.111]}, "volume_per_atom_Å3": {"HSE06": 10.83, "DD-r²SCAN": 10.74, "r²SCAN": 10.91}, "bulk_modulus_GPa": {"HSE06": 200, "DD-r²SCAN": 211, "r²SCAN": 200}, "elastic_constants_in_HSE06_GPa": {"C11": 333, "C12": 166, "C13": 95, "C14": 47, "C24": -47, "C33": 425, "C44": 115, "C56": 47, "C66": 83}, "band_gap_eV": {"HSE06": 5.46, "DD-r²SCAN": 6.22, "r²SCAN": 4.39}, "gap_under_pressure_meV_per_GPa": {"HSE06": -9.1, "DD-r²SCAN": -8.3, "r²SCAN": -5.9}, "dipole_to_add_per_unit_charge_for_the_conduction_band_in_HSE06_eV": [-3.9, -3.9, 2.6, 0.0, 0.0, 0.0]}, "states": [{"charge": 1, "net_spin_μB": 1, "structure_in_HSE06": {"point_group_within_0.04_Å": "1", "in_words": "One Hf has 6 O at 2.00 to 2.09 Å and 1 H at 2.04 Å, and lies on a site of Al, which in the perfect crystal has 6 neighbours at a mean 1.90 Å. One H lies between the sites, with 1 O at 1.50 Å and 1 Hf at 2.04 Å. The host's other largest moves are O by 0.35 Å and O by 0.32 Å. The largest moments, in μB, are 0.29 on O and 0.24 on H.", "nearest_atoms_Å": ["Hf 0.63 -0.07 -0.81", "H -0.62 0.05 0.81", "O -0.68 -1.33 0.23", "O 1.90 0.83 -2.08", "O 2.15 -0.64 0.39", "O -0.94 0.47 -1.94", "O 0.58 1.74 0.10", "O 0.89 -1.75 -1.91"]}, "Bader_charges_and_volumes_in_HSE06": "Hf +2.64 e and 8.9 Å³; H -0.12 e and 3.6 Å³; the perfect host's Al +2.59 e and 3.1 Å³; the perfect host's La +2.19 e and 16.3 Å³; the perfect host's O -1.59 e and 11.6 Å³", "elastic_dipole_eV": {"HSE06": [20.5, 29.5, 24.3, -1.1, 0.0, 5.7], "DD-r²SCAN": [21.9, 31.1, 25.4, -1.0, 0.5, 5.4], "r²SCAN": [21.0, 29.0, 23.4, -0.9, 0.2, 4.9]}, "relaxation_volume_Å3": {"HSE06": 19.8, "DD-r²SCAN": 19.8, "r²SCAN": 19.6}, "relaxation_volume_with_the_Fermi_level_at_the_conduction_band_Å3": {"HSE06": 18.4, "DD-r²SCAN": 18.5, "r²SCAN": 18.6}, "slopes_of_the_formation_energy": {"meV_per_%_of_biaxial_strain": {"(0 0 1)": {"HSE06": -391, "DD-r²SCAN": -418, "r²SCAN": -396}}, "meV_per_%_of_strain_under_uniaxial_stress": {"[1 0 0]": {"HSE06": -23, "DD-r²SCAN": -35, "r²SCAN": -32}, "[1 1 0]": {"HSE06": -195, "DD-r²SCAN": -199, "r²SCAN": -182}, "[0 1 0]": {"HSE06": -41, "DD-r²SCAN": -61, "r²SCAN": -52}}}}, {"charge": 0, "net_spin_μB": 0, "structure_in_HSE06": {"point_group_within_0.1_Å": "1", "in_words": "One Hf has 1 H at 1.88 Å and 6 O at 2.01 to 2.10 Å, and lies on a site of Al, which in the perfect crystal has 6 neighbours at a mean 1.90 Å. One H lies between the sites, with 1 Hf at 1.88 Å, 2 O at 2.08 to 2.09 Å and 2 La at 2.15 Å. One O has 1 Al at 1.84 Å, 1 Hf at 2.07 Å, 1 H at 2.08 Å, 1 La at 2.32 Å and 1 La at 2.50 Å, and lies 0.70 Å from a site of O, which in the perfect crystal has 6 neighbours at a mean 2.42 Å. The host's other largest moves are O by 0.45 Å and O by 0.39 Å.", "nearest_atoms_Å": ["Hf 0.19 -0.82 -0.73", "O 0.53 1.10 -0.07", "H -0.76 -0.28 0.80", "Al 0.30 2.30 1.32", "O 1.76 -1.43 0.36", "O -1.33 -0.24 -1.92", "O -1.08 -2.22 0.11", "O 1.51 -0.04 -2.16", "O 0.49 -2.51 -1.94", "La 0.28 -0.89 2.58", "La -2.56 0.78 0.26", "La 0.27 2.32 -2.02", "O 1.77 3.16 0.44", "La 2.98 0.78 0.26"]}, "Bader_charges_and_volumes_in_HSE06": "Hf +2.61 e and 9.0 Å³; H -0.54 e and 4.7 Å³; O -1.47 e and 10.7 Å³", "elastic_dipole_eV": {"HSE06": [18.4, 32.5, 25.4, -1.3, 0.9, 9.8], "DD-r²SCAN": [21.1, 34.0, 24.9, -1.4, 1.2, 8.9], "r²SCAN": [19.3, 32.1, 23.6, -1.2, 0.9, 8.8]}, "relaxation_volume_Å3": {"HSE06": 20.4, "DD-r²SCAN": 20.3, "r²SCAN": 20.0}, "slopes_of_the_formation_energy": {"meV_per_%_of_biaxial_strain": {"(0 0 1)": {"HSE06": -395, "DD-r²SCAN": -442, "r²SCAN": -409}}, "meV_per_%_of_strain_under_uniaxial_stress": {"[1 0 0]": {"HSE06": 14, "DD-r²SCAN": -14, "r²SCAN": 0}, "[1 1 0]": {"HSE06": -265, "DD-r²SCAN": -261, "r²SCAN": -251}, "[0 1 0]": {"HSE06": -11, "DD-r²SCAN": -36, "r²SCAN": -24}}}}], "levels": [{"transition": "(+1/0)", "above_the_valence_band_eV": {"HSE06": 1.93, "DD-r²SCAN": 2.41, "r²SCAN": 1.24}, "growth_of_its_distance_from_the_valence_band_meV_per_GPa": {"HSE06": 3, "DD-r²SCAN": 3, "r²SCAN": 3}, "growth_of_its_distance_from_the_conduction_band_meV_per_GPa": {"HSE06": -13, "DD-r²SCAN": -11, "r²SCAN": -9}}], "agreement_of_the_methods": "Each of the defect's volumes and slopes has 3 methods. Of the 12 that aren't close to zero, they differ on the sign of 1 (the uniaxial slope for the charge 0 on [1 0 0]), and their range is a median 10% of the largest size.", "series_in_HSE06": {"hydrostatic_pressure": {"volume_change_%": [-1.5, 0.0, 1.5], "pressure_GPa": [3.1, 0.0, -2.89], "band_gap_eV": [5.426, 5.456, 5.486], "charge_+1": {"change_in_formation_energy_meV": [380, 0, -364], "the_same_at_the_conduction_band_meV": [350, 0, -334], "mean_distance_from_Hf_to_its_6_nearest_O_Å": [2.02, 2.029, 2.039], "mean_distance_from_H_to_its_1_nearest_O_Å": [1.496, 1.498, 1.499]}, "charge_0": {"change_in_formation_energy_meV": [390, 0, -374], "mean_distance_from_Hf_to_its_1_nearest_H_Å": [1.877, 1.882, 1.887], "mean_distance_from_H_to_its_1_nearest_Hf_Å": [1.877, 1.882, 1.887]}, "(+1/0)_above_the_valence_band_eV": [1.938, 1.928, 1.917]}, "biaxial_strain_on_(0 0 1)": {"strain_%": [-2.0, -1.0, 0.0, 1.0, 2.0], "stress_GPa": [-9.81, -4.72, 0.0, 4.4, 8.5], "volume_change_per_unit_strain": 1.55, "band_gap_eV": [5.244, 5.36, 5.456, 5.516, 5.526], "rise_of_the_valence_top_beyond_its_mean_slope_meV": [13, 3, 0, 23, 87], "charge_+1": {"change_in_formation_energy_meV": [918, null, 0, -374, -695], "the_same_at_the_conduction_band_meV": [706, null, 0, -314, -625], "mean_distance_from_Hf_to_its_6_nearest_O_Å": [2.007, null, 2.029, 2.042, 2.055], "mean_distance_from_H_to_its_1_nearest_O_Å": [1.518, null, 1.498, 1.5, 1.489]}, "charge_0": {"change_in_formation_energy_meV": [1036, 392, 0, -398, -792], "mean_distance_from_Hf_to_its_1_nearest_H_Å": [1.884, 1.882, 1.882, 1.881, 1.878], "mean_distance_from_H_to_its_1_nearest_Hf_Å": [1.884, 1.882, 1.882, 1.881, 1.878]}, "(+1/0)_above_the_valence_band_eV": [2.046, null, 1.928, 1.904, 1.83]}, "uniaxial_stress_along_[1 0 0]_unless_another_is_named": {"strain_%": [-1.0, 0.0, 1.0], "stress_GPa": [-2.82, 0.0, 3.0], "volume_change_per_unit_strain": 0.34, "band_gap_eV": [4.99, 5.456, 5.163], "rise_of_the_valence_top_beyond_its_mean_slope_meV": [78, 0, 32], "charge_+1": {"direction": ["[1 0 0]", null, "[1 1 0]"], "change_in_formation_energy_meV": [121, 0, -112], "the_same_at_the_conduction_band_meV": [-345, 0, -405], "mean_distance_from_Hf_to_its_6_nearest_O_Å": [2.027, 2.029, 2.033], "mean_distance_from_H_to_its_1_nearest_O_Å": [1.467, 1.498, 1.447]}, "charge_0": {"direction": ["[1 0 0]", null, "[1 1 0]"], "change_in_formation_energy_meV": [32, 0, -202], "mean_distance_from_Hf_to_its_1_nearest_H_Å": [1.881, 1.882, 1.878], "mean_distance_from_H_to_its_1_nearest_Hf_Å": [1.881, 1.882, 1.878]}, "(+1/0)_above_the_valence_band_eV": [1.838, 1.928, 1.838]}}, "run_times": ["HSE06 relaxation and search for lower states of the perfect supercell, in the DFT code (160 atoms): 37 s on one H200.", "HSE06 relaxation and search for lower states, in the DFT code, 2 runs (161 atoms): 41 to 57 s each on one H100.", "HSE06 relaxations and searches for lower states under strain of the perfect supercell, in the DFT code, 4 runs (160 atoms): 50 to 96 s each on one H200.", "HSE06 relaxations and searches for lower states under strain, in the DFT code, 2 runs (161 atoms): 244 to 293 s each on one H100.", "DD-r²SCAN relaxation and search for lower states of the perfect supercell, in the DFT code (160 atoms): 49 s on one H200.", "DD-r²SCAN relaxation and search for lower states, in the DFT code, 2 runs (161 atoms): 48 to 60 s each on one H100.", "r²SCAN relaxation and search for lower states of the perfect supercell, in the DFT code (160 atoms): 339 s on 8 vCPUs (AMD EPYC).", "r²SCAN relaxation and search for lower states, in the DFT code, 2 runs (161 atoms): 346 to 531 s each on 8 vCPUs (AMD EPYC 9755)."]}